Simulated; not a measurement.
{"formula": "Ba2YAg5Se6", "space_group": "C2/m", "property": "orbital make-up of the electronic states", "method": {"name": "r²SCAN+rVV10, with Löwdin's projections of the states", "program": "our DFT code", "known_error": "In our tests on 61 crystals, our DFT code and VASP agreed within 0.05 eV on a centre and 1 point on a share nine times in ten, but another choice of orbitals often changes a share by 10 to 60% of itself, and typically moves a centre by 0.1 eV, or by 0.3 for an early metal's d and 0.7 for a metal's p."}, "notes": ["Our DFT code projects the states on free atoms' orbitals, made orthogonal by Löwdin's method, and our own script averages over energy, so counts and shares are approximate.", "A shell's centre is the mean energy of the middle 80% of its filled states, over all its element's atoms, and its marks are the means around their 10% and 90% points. Its count includes its share of the bonds, so a formally empty shell has one too.", "Energies are from the valence-band top, and states are counted down to −12 eV, or −17 for Ba 5p, Y 4d and Se 4p. A shell may have gaps between its marks, so its centre is a mean and needn't be a level. Weight in a distant band can pull a mark far out, and the centre too.", "The shares of the highest filled and the lowest empty state are means over any states that are degenerate with them. Those within 0.3 eV can differ, since a flatter band nearby can outweigh that state.", "The rest of the states lies in shells that aren't named, such as most elements' outer s, or in no orbital, as between the atoms. Most metals' empty p shells aren't projected on, so their neighbours' counts and shares take in part of that weight.", "The empty d shell of Ba is projected on for the shares, and not for the counts.", "The d shells of Ba and Y are wide enough to take in part of the neighbours' states, so their weight in the filled states can be too high.", "These states are calculated without spin–orbit coupling, which would split Ba 5p and Se 4p.", "The remaining notes are on the crystal's structure and ground state.", "r²SCAN+rVV10 puts Cu's and Ag's filled d levels too high, so such a compound's gap is typically 0.6 to 1.1 eV too narrow, and can close."], "values": {"filled_shells": {"Ag 4d": {"electrons_per_atom": 9.8, "centre_eV": -3.84, "lower_mark_eV": -5.0, "upper_mark_eV": -2.1}, "Ba 5p": {"electrons_per_atom": 6.0, "centre_eV": -13.03, "lower_mark_eV": -13.8, "upper_mark_eV": -12.2}, "Y 4d": {"electrons_per_atom": 1.8, "centre_eV": null, "lower_mark_eV": null, "upper_mark_eV": -1.4}, "Se 4p": {"electrons_per_atom": 5.0, "centre_eV": -2.61, "lower_mark_eV": -4.8, "upper_mark_eV": -0.8}}, "shares_within_0.3_eV_of_the_valence_band_top_percent": {"Se 4p": 68, "Ag 4d": 25, "Ba 5d": 3, "Y 4d": 1, "the rest": 3}, "shares_within_0.3_eV_of_the_conduction_band_bottom_percent": {"Y 4d": 49, "Ba 5d": 27, "Se 4p": 8, "Ag 4d": 2, "the rest": 15}, "shares_of_the_highest_filled_state_percent": {"Se 4p": 72, "Ag 4d": 24, "Ba 5d": 3, "the rest": 2}, "shares_of_the_lowest_empty_state_percent": {"Y 4d": 51, "Ba 5d": 29, "Se 4p": 4, "Ag 4d": 1, "the rest": 14}}, "structure": {"cell": {"a": 14.262, "b": 4.336, "c": 11.468, "beta": 93.48}, "sites": [["Ag", "2a", 0, 0, 0], ["Ag", "4i", 0.0243, 0, 0.2505], ["Ag", "4i", 0.3665, 0, 0.0388], ["Ba", "4i", 0.2523, 0, 0.7079], ["Y", "2d", 0, 0.5, 0.5], ["Se", "4i", 0.1296, 0, 0.4537], ["Se", "4i", 0.1632, 0, 0.0966], ["Se", "4i", 0.4166, 0, 0.2646]], "relaxed_in": "r²SCAN+rVV10", "starting_structure": "a guess, made by putting other elements into another crystal's structure, and relaxing or resizing it with learned potentials"}, "ground_state": {"method": "r²SCAN+rVV10", "program": "our DFT code", "energy_above_hull_meV_per_atom": 0, "magnetic_order": "none"}, "notes_on_the_results": {"notes": ["Part of Y 4d lies far down, among the s bands, which pull its lower mark down to −11.3 eV, and can pull its centre too, which comes out at −3.47 eV, so neither is given as a value.", "The highest energy at which Ba 5p holds most of the states is −12.87 eV, with no empty range between that and the next filled states."]}, "run_times": {"this_property": ["Our DFT code, r²SCAN+rVV10 single point with density of states, 2 runs (14 atoms, 108 k-points, 980-point k-mesh for the density of states): 84 to 85 s each on 16 vCPUs (AMD EPYC).", "Of these, the runs added for the analysis of the shells (methods run: r²SCAN+rVV10) used 23 vCPU-minutes.", "Of these, the runs added for the analysis of the band edges (methods run: r²SCAN+rVV10) used 22 vCPU-minutes.", "A calculation may also rest on runs that weren't added for it."]}}